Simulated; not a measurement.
{"formula": "Ag2Ta2(P2O7)3", "space_group": "P6_3/m", "property": "band gap", "method": {"name": "HSE06, without phonons or spin–orbit coupling, but for the values that name the coupling", "program": "dft", "known_error": "In our tests on 25 oxides of early transition metals to which it gave 2 to 4 eV, HSE06 missed the measured gap, mostly an edge of absorption, by 0.4 eV on average, and was usually too wide."}, "notes": ["The change that spin–orbit coupling makes to the gap is from HSE06 made self-consistent with it.", "HSE06's band edges weren't searched for again with the coupling, so its gap with that may really be narrower."], "caution": "The crystal's structure or ground state is in some doubt; see the notes after the results.", "structure": {"cell": {"a": 9.068, "c": 12.821}, "sites": [["Ag", "2a", 0, 0, 0.25], ["Ag", "2b", 0, 0, 0], ["Ta", "4f", "1/3", "2/3", 0.02], ["P", "12i", 0.0192, 0.365, 0.635], ["O", "6h", 0.4426, 0.398, 0.25], ["O", "12i", 0.059, 0.2266, 0.6276], ["O", "12i", 0.1376, 0.523, 0.5698], ["O", "12i", 0.1672, 0.688, 0.1075]], "relaxed_in": "r²SCAN", "starting_structure": "a guess, made by putting other elements into another crystal's structure, and relaxing or resizing it with learned potentials"}, "values": {"band_gap_eV": 3.44, "gap_type": "direct", "valence_top_at": "Γ", "conduction_bottom_at": "Γ", "least_direct_gap_eV": 3.44, "band_gap_with_spin_orbit_eV": 3.24, "least_direct_gap_with_spin_orbit_eV": 3.24}, "ground_state": {"method": "r²SCAN", "program": "dft", "energy_above_hull_meV_per_atom": 0, "band_gap_eV": 2.14, "band_gap_with_spin_orbit_eV": 1.95, "magnetic_order": "none"}, "notes_on_the_results": {"notes": ["The remaining notes are on the crystal's structure and ground state.", "The ground state's band edges weren't searched for again with spin–orbit coupling, so its gap with that may be too wide."]}, "run_times": {"this_property": ["HSE06 single point with band energies (62 atoms, 2×2×2 k-mesh, bands at 3 k-points): 48 s on 32 vCPUs (AMD EPYC).", "HSE06 single point (62 atoms, 2×2×2 k-mesh): 25 s on 32 vCPUs (AMD EPYC).", "HSE06+SOC single point (62 atoms, 2×2×2 k-mesh): 2.5 min on 32 vCPUs (AMD EPYC).", "Together these used 2.0 vCPU-hours."]}}